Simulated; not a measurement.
{"subject": "Diffusion of Ag in place of Ru, with one Ru vacancy, along the Σ5 (310)[001] symmetric tilt boundary of RuAl (CsCl type)", "series": ["Vacancies, alone or with a guest, diffusing along the Σ5 (310)[001] symmetric tilt boundary of RuAl (CsCl type), in which the moving element changes", "Diffusion of Ag in place of Ru, with one Ru vacancy, along grain boundaries of RuAl (CsCl type), in which the boundary changes"], "method": "Plane-wave PAW r²SCAN, at a cutoff of 450 eV, with no spin–orbit coupling, zero-point energy, tunnelling or entropy. The periodic cell has 156 sites and one defect, 8.9 Å from its images. Its size is fixed, as are the atoms at its second boundary, 12.5 Å away. The perfect crystal's cell has 128 sites, and meshes that are about as dense. The perfect crystal's lowest form was also relaxed in r²SCAN in a cell of 432 sites. That changes its lowest energy by -0.14 eV in r²SCAN, and the segregation energies count from there. PBEsol and RPBE take r²SCAN's change. The perfect crystal's barriers are still the smaller cell's. A learned potential proposed the defect's forms and the hops between them, some of several atoms at once, within about 4.5 Å of the boundary. An optimiser of ours then relaxed on r²SCAN's forces the forms that might be lowest, and the forms and saddles of the lowest routes, aiming at 0.03 eV/Å, on 4 k-points and with a Gaussian smearing of 0.25 eV. Those runs had no spin. It passed by those of the host's hops that the potential, corrected by the case's DFT results, put about 0.3 eV or more under their route's top. Hops in which atoms pass from site to site in a ring round the cell, or that take an antisite about half its width from the rest of the defect, were left out. Each relaxed hop was traced from end to end, in steps that move no atom by more than about 1 Å, so a short one may have no points but its ends and its top. No frequencies were calculated. Each energy is a single point on 26 k-points, with a search for lower electronic states, extrapolated from a smearing of 0.15 eV. There the program solves a few k-points and interpolates to the rest, and the search's trials take a coarser mesh. The other methods are such single points on r²SCAN's deciding structures, on 26 k-points, scaled to their own volume of RuAl: PBEsol (360 eV, lengths × 0.9975) and RPBE (360 eV, lengths × 1.0131). Lengths, charges and moments are r²SCAN's. A route is a chain of hops that carries Ag on without end, at least partly along the named direction, and its migration barrier is its highest point over that defect's lowest form. A guest and its vacancy or extra atom travel together, within about half the cell's width, so routes on which they part are left out. Of the host's atoms only Ru was sent from site to site, so forms and routes with antisites weren't sought, though any that turned up count. They could raise or lower the barrier. Each migration barrier counts from the lowest state in its own cell, so where the boundary binds the mover it can have a higher one than the crystal and still carry more.", "known_errors": "In random cases without a gap, a second search, twice as hard and on another potential, changed the easiest direction's value by 0.03 eV on average (2% of the mean value), and by over 0.1 eV in 4 of 32, and the other direction's by 0.02 eV on average (1% of the mean value), and by over 0.1 eV in 3 of 32. In tests, mostly of metals' grain boundaries, a new search in a cell of about twice the area changed the easiest direction's value by 0.15 eV on average (8% of the mean value), and by over 0.1 eV in 7 of 12, and the other direction's by 0.13 eV on average (6% of the mean value), and by over 0.1 eV in 3 of 11. One ordered boundary or interface at 0 K isn't a real one, which is more disordered and has many routes. ", "lab_check": "Too few measurements could be compared to pass or fail our migration barriers in conducting compounds. The mean error of r²SCAN was 1.56 eV for 3 loosely measured activation energies of guests in films of TiN (205% of their size, with all of ours too high). Such measurements disagree widely, and a film may have open gaps between its grains.", "clean_boundary": {"method": "r²SCAN", "crystal": "CsCl type", "sigma": 5, "disorientation_deg": 36.87, "energy_J_m2": 1.424, "excess_volume_A": 0.25, "work_of_separation_J_m2": 3.66, "roomiest_hole_radius_A": 2.05, "roomiest_hole_radius_in_the_bulk_A": 1.67, "repeat_in_coincidence_cells": 1, "found_by": "A search of 759 trials on interatomic potentials, ranked by the learned PET-MAD, varied the grains' slide, the boundary's number of atoms and its repeat, at the crystal's composition. r²SCAN relaxed the lowest candidates, and this is the lowest of those that ended soundly, or the simplest that ties with it."}, "doubts": ["Some of these results are doubtful; see the notes after them."], "in_the_perfect_crystal": [{"defect": "Ag in place of Ru, with one Ru vacancy", "searched": {"PET-MAD": {"starts": 20, "forms": 8, "paths": 9}, "r²SCAN": {"forms": 6, "paths": 4, "further_tops_looked_at": 1}}, "forms": [{"form": "A", "Ag": {"neighbours_A": {"Al": [2.7, 2.7, 2.7, 2.7, 2.7, 2.7, 2.7, 2.7], "Ru": [2.92, 2.92, 2.92, 2.92, 2.96]}, "next_atom_beyond_those_A": 4.21, "Voronoi_volume_A3": 14.8, "from_the_nearest_Ru_site_A": 0.0, "Bader_charge_e": -1.04}, "emptiest_Ru_site_before_it_was_emptied": {"neighbours_A": {"Al": [2.58, 2.58, 2.58, 2.58, 2.58, 2.58, 2.58, 2.58], "Ru": [2.98, 2.98, 2.98, 2.98, 2.98, 2.98]}, "next_atom_beyond_those_A": 4.22, "Voronoi_volume_A3": 13.3}, "nearest_atom_to_that_site_now_A": 2.61, "Ag_to_that_A": 2.98, "over_the_lowest_form_eV": {"r²SCAN": 0.0}}, {"form": "B", "Ag": {"neighbours_A": {"Al": [2.69, 2.69, 2.69, 2.69, 2.69, 2.7, 2.7, 2.7], "Ru": [2.93, 2.93, 2.94, 2.94, 2.94, 2.94]}, "next_atom_beyond_those_A": 4.22, "Voronoi_volume_A3": 14.4, "from_the_nearest_Ru_site_A": 0.0, "Bader_charge_e": -0.95}, "emptiest_Ru_site_before_it_was_emptied": {"neighbours_A": {"Al": [2.58, 2.58, 2.58, 2.58, 2.58, 2.58, 2.58, 2.58], "Ru": [2.98, 2.98, 2.98, 2.98, 2.98, 2.98]}, "next_atom_beyond_those_A": 4.22, "Voronoi_volume_A3": 13.3}, "nearest_atom_to_that_site_now_A": 2.58, "Ag_to_that_A": 5.97, "over_the_lowest_form_eV": {"r²SCAN": 0.08}}, {"form": "C", "Ag": {"neighbours_A": {"Al": [2.69, 2.69, 2.69, 2.69, 2.69, 2.69, 2.7, 2.7], "Ru": [2.93, 2.93, 2.94, 2.94, 2.95, 2.95]}, "next_atom_beyond_those_A": 4.22, "Voronoi_volume_A3": 14.4, "from_the_nearest_Ru_site_A": 0.0, "Bader_charge_e": -0.98}, "emptiest_Ru_site_before_it_was_emptied": {"neighbours_A": {"Al": [2.58, 2.58, 2.58, 2.58, 2.58, 2.58, 2.58, 2.58], "Ru": [2.98, 2.98, 2.98, 2.98, 2.98, 2.98]}, "next_atom_beyond_those_A": 4.22, "Voronoi_volume_A3": 13.3}, "nearest_atom_to_that_site_now_A": 2.55, "Ag_to_that_A": 4.22, "over_the_lowest_form_eV": {"r²SCAN": 0.12}}], "main_hops": [{"hop": 1, "between_forms": ["A", "A"], "atoms_that_move_A": [["Ag", 2.98]], "Ag_at_the_top": {"neighbours_A": {"Al": [2.45, 2.45, 2.45, 2.45]}, "next_atom_beyond_those_A": 3.28, "Voronoi_volume_A3": 18.6, "Bader_charge_e": -0.91}, "top_over_its_two_ends_eV": {"r²SCAN": [1.57, 1.57]}, "top_over_the_lowest_form_eV": {"r²SCAN": 1.57}}, {"hop": 2, "between_forms": ["one that isn't listed", "C"], "atoms_that_move_A": [["Ru", 2.95]], "Ru_at_the_top": {"neighbours_A": {"Al": [2.38, 2.38, 2.38, 2.38]}, "next_atom_beyond_those_A": 3.28, "Voronoi_volume_A3": 17.6, "Bader_charge_e": -1.57}, "top_over_the_lowest_form_eV": {"r²SCAN": 2.17}}, {"hop": 3, "between_forms": ["A", "C"], "atoms_that_move_A": [["Ru", 2.95]], "Ru_at_the_top": {"neighbours_A": {"Al": [2.38, 2.38, 2.39, 2.39]}, "next_atom_beyond_those_A": 3.26, "Voronoi_volume_A3": 17.8, "Bader_charge_e": -1.59}, "top_over_its_two_ends_eV": {"r²SCAN": [2.26, 2.15]}, "top_over_the_lowest_form_eV": {"r²SCAN": 2.26}}], "lowest_route_in_any_direction": {"hops_in_a_repeat": 9, "repeat_A": 2.98, "highest_hop": 3, "migration_barrier_eV": {"r²SCAN": 2.26, "PBEsol": 2.33, "RPBE": 2.09}}}], "at_the_boundary": [{"defect": "Ag in place of Ru, with one Ru vacancy", "searched": {"PET-MAD": {"starts": 158, "forms": 190, "paths": 505}, "r²SCAN": {"forms": 25, "paths": 14, "further_tops_looked_at": 6}}, "forms": [{"form": "A", "Ag": {"height_A": 0.0, "neighbours_A": {"Al": [2.73, 2.73, 2.77, 2.77, 2.91, 2.91, 3.26, 3.26], "Ru": [2.88, 3.04, 3.11, 3.12, 3.33]}, "next_atom_beyond_those_A": 3.59, "Voronoi_volume_A3": 18.7, "from_the_nearest_Ru_site_A": 1.53, "Bader_charge_e": -0.46}, "emptiest_Ru_site_before_it_was_emptied": {"height_A": 1.69, "neighbours_A": {"Al": [2.5, 2.5, 2.54, 2.54, 2.68, 2.68], "Ru": [2.57, 2.57, 2.9, 2.96, 2.98, 2.98, 3.08]}, "next_atom_beyond_those_A": 3.55, "Voronoi_volume_A3": 13.3}, "nearest_atom_to_that_site_now_A": 1.75, "Ag_to_that_A": 1.75, "host_atoms_well_off_their_sites": 2, "over_the_lowest_form_eV": {"r²SCAN": 0.0}}, {"form": "B", "Ag": {"height_A": 0.01, "neighbours_A": {"Al": [2.57, 2.62, 2.69, 2.88], "Ru": [2.71, 2.79, 2.89, 3.08]}, "next_atom_beyond_those_A": 3.27, "Voronoi_volume_A3": 18.1, "from_the_nearest_Ru_site_A": 0.73, "Bader_charge_e": -0.48}, "emptiest_Ru_site_before_it_was_emptied": {"height_A": 1.69, "neighbours_A": {"Al": [2.5, 2.5, 2.54, 2.54, 2.68, 2.68], "Ru": [2.57, 2.57, 2.9, 2.96, 2.98, 2.98, 3.08]}, "next_atom_beyond_those_A": 3.55, "Voronoi_volume_A3": 13.3}, "nearest_atom_to_that_site_now_A": 1.98, "Ag_to_that_A": 1.98, "over_the_lowest_form_eV": {"r²SCAN": 0.26}}, {"form": "C", "Ag": {"height_A": 1.53, "neighbours_A": {"Al": [2.58, 2.59, 2.62, 2.64, 2.83, 2.92], "Ru": [2.74, 2.91, 2.98, 3.04, 3.14, 3.17]}, "next_atom_beyond_those_A": 3.63, "Voronoi_volume_A3": 17.0, "from_the_nearest_Ru_site_A": 0.24, "Bader_charge_e": -0.79}, "emptiest_Ru_site_before_it_was_emptied": {"height_A": 0.3, "neighbours_A": {"Al": [2.41, 2.44, 2.7], "Ru": [2.57, 2.57, 2.77, 2.77, 2.98, 2.98]}, "next_atom_beyond_those_A": 3.18, "Voronoi_volume_A3": 15.1}, "nearest_atom_to_that_site_now_A": 2.08, "Ag_to_that_A": 2.37, "over_the_lowest_form_eV": {"r²SCAN": 0.32}}, {"form": "D", "Ag": {"height_A": 0.43, "neighbours_A": {"Al": [2.44, 2.45, 2.79], "Ru": [2.67, 2.71, 3.02]}, "next_atom_beyond_those_A": 3.07, "Voronoi_volume_A3": 16.9, "from_the_nearest_Ru_site_A": 0.15, "Bader_charge_e": -0.48}, "emptiest_Ru_site_before_it_was_emptied": {"height_A": 2.33, "neighbours_A": {"Al": [2.45, 2.45, 2.46, 2.46, 2.55, 2.55, 2.63, 2.63]}, "next_atom_beyond_those_A": 2.91, "Voronoi_volume_A3": 12.7}, "nearest_atom_to_that_site_now_A": 2.26, "Ag_to_that_A": 4.52, "over_the_lowest_form_eV": {"r²SCAN": 0.95}}, {"form": "E", "Ag": {"height_A": 0.39, "neighbours_A": {"Al": [2.41, 2.44, 2.71], "Ru": [2.69, 2.69]}, "next_atom_beyond_those_A": 3.08, "Voronoi_volume_A3": 16.8, "from_the_nearest_Ru_site_A": 0.12, "Bader_charge_e": -0.54}, "emptiest_Ru_site_before_it_was_emptied": {"height_A": 4.49, "neighbours_A": {"Al": [2.57, 2.57, 2.57, 2.57, 2.59, 2.59, 2.59, 2.59], "Ru": [2.9, 2.93, 2.98, 2.98, 3.02, 3.06]}, "next_atom_beyond_those_A": 4.16, "Voronoi_volume_A3": 13.2}, "nearest_atom_to_that_site_now_A": 2.49, "Ag_to_that_A": 5.09, "over_the_lowest_form_eV": {"r²SCAN": 1.07}}, {"form": "F", "Ag": {"height_A": 2.31, "neighbours_A": {"Al": [2.54, 2.55, 2.61, 2.62, 2.62, 2.65, 2.74, 2.76], "Ru": [2.86, 2.91, 2.99, 3.0]}, "next_atom_beyond_those_A": 3.44, "Voronoi_volume_A3": 14.2, "from_the_nearest_Ru_site_A": 0.04, "Bader_charge_e": -1.54}, "emptiest_Ru_site_before_it_was_emptied": {"height_A": 2.33, "neighbours_A": {"Al": [2.45, 2.45, 2.46, 2.46, 2.55, 2.55, 2.63, 2.63]}, "next_atom_beyond_those_A": 2.91, "Voronoi_volume_A3": 12.7}, "nearest_atom_to_that_site_now_A": 2.33, "Ag_to_that_A": 2.97, "over_the_lowest_form_eV": {"r²SCAN": 1.81}}, {"form": "G", "Ag": {"height_A": 1.58, "neighbours_A": {"Al": [2.49, 2.59, 2.63, 2.72], "Ru": [2.58, 2.58, 2.64, 2.76, 2.81]}, "next_atom_beyond_those_A": 3.25, "Voronoi_volume_A3": 15.4, "from_the_nearest_Ru_site_A": 2.11, "Bader_charge_e": -0.82}, "antisites": ["Ag on Al, 2.4 Å from the empty site", "Al on Ru, 4.6 Å from the empty site"], "element_of_the_empty_site": "Ru", "emptiest_Ru_site_before_it_was_emptied": {"height_A": 0.3, "neighbours_A": {"Al": [2.41, 2.44, 2.7], "Ru": [2.57, 2.57, 2.77, 2.77, 2.98, 2.98]}, "next_atom_beyond_those_A": 3.18, "Voronoi_volume_A3": 15.1}, "nearest_atom_to_that_site_now_A": 0.42, "Ag_to_that_A": 2.64, "host_atoms_well_off_their_sites": 1, "over_the_lowest_form_eV": {"r²SCAN": 1.92}}, {"form": "H", "Ag": {"height_A": 2.33, "neighbours_A": {"Al": [2.55, 2.56, 2.61, 2.62, 2.63, 2.64, 2.74, 2.75], "Ru": [2.87, 2.95, 2.96, 2.98, 3.04]}, "next_atom_beyond_those_A": 3.5, "Voronoi_volume_A3": 14.1, "from_the_nearest_Ru_site_A": 0.05, "Bader_charge_e": -1.28}, "emptiest_Ru_site_before_it_was_emptied": {"height_A": 1.16, "neighbours_A": {"Al": [2.53, 2.53, 2.59, 2.59, 2.61, 2.61, 2.73, 2.73], "Ru": [2.98, 2.98, 3.1, 3.21, 3.22, 3.22]}, "next_atom_beyond_those_A": 3.55, "Voronoi_volume_A3": 14.3}, "nearest_atom_to_that_site_now_A": 2.42, "Ag_to_that_A": 4.26, "over_the_lowest_form_eV": {"r²SCAN": 2.04}}], "main_hops": [{"hop": 1, "between_forms": ["B", "C"], "atoms_that_move_A": [["Ag", 1.77]], "Ag_at_the_top": {"height_A": 0.84, "neighbours_A": {"Al": [2.56, 2.58, 2.82, 2.86], "Ru": [2.63, 2.77, 2.87]}, "next_atom_beyond_those_A": 3.17, "Voronoi_volume_A3": 18.2, "Bader_charge_e": -0.55}, "top_over_its_two_ends_eV": {"r²SCAN": [0.28, 0.23]}, "top_over_the_lowest_form_eV": {"r²SCAN": 0.54}}, {"hop": 2, "between_forms": ["E", "E"], "atoms_that_move_A": [["Ru", 2.92]], "Ru_at_the_top": {"height_A": 4.44, "neighbours_A": {"Al": [2.37, 2.38, 2.4, 2.46]}, "next_atom_beyond_those_A": 3.16, "Voronoi_volume_A3": 17.7, "Bader_charge_e": -1.49, "moment_muB": 0.0}, "top_over_its_two_ends_eV": {"r²SCAN": [1.39, 1.39]}, "top_over_the_lowest_form_eV": {"r²SCAN": 2.45}}, {"hop": 3, "between_forms": ["D", "G"], "atoms_that_move_A": [["Ag", 2.54], ["Al", 2.41]], "Ag_at_the_top": {"height_A": 1.04, "neighbours_A": {"Al": [2.24, 2.53, 2.55], "Ru": [2.53, 2.55, 2.67, 2.93]}, "next_atom_beyond_those_A": 3.1, "Voronoi_volume_A3": 15.8, "Bader_charge_e": -0.94}, "top_over_its_two_ends_eV": {"r²SCAN": [3.29, 2.32]}, "top_over_the_lowest_form_eV": {"r²SCAN": 4.24}}, {"hop": 4, "between_forms": ["F", "H"], "atoms_that_move_A": [["Ru", 3.13]], "Ru_at_the_top": {"height_A": 1.59, "neighbours_A": {"Al": [2.41, 2.44, 2.45, 2.49]}, "next_atom_beyond_those_A": 3.12, "Voronoi_volume_A3": 17.8}, "top_over_its_two_ends_eV": {"r²SCAN": [2.44, 2.21]}, "top_over_the_lowest_form_eV": {"r²SCAN": 4.25}}], "lowest_route_along_[001]": {"hops_in_a_repeat": 7, "repeat_A": {"[001]": 2.98, "[1-30]": 0.0}, "highest_hop": 2, "migration_barrier_eV": {"r²SCAN": 2.45, "PBEsol": 2.95, "RPBE": 2.58}}, "lowest_route_along_[1-30]": {"highest_hop": 4, "migration_barrier_eV": {"r²SCAN": 4.25, "PBEsol": 4.37, "RPBE": 4.18}}}], "result": {"in the perfect crystal": {"migration_barrier_eV": {"r²SCAN": 2.26, "PBEsol": 2.33, "RPBE": 2.09}}, "along [001]": {"migration_barrier_eV": {"r²SCAN": 2.45, "PBEsol": 2.95, "RPBE": 2.58}}, "along [1-30]": {"migration_barrier_eV": {"r²SCAN": 4.25, "PBEsol": 4.37, "RPBE": 4.18}}, "easiest_top_over_the_lowest_state_in_the_perfect_crystal_eV": {"r²SCAN": 1.57, "PBEsol": 1.66, "RPBE": 1.38}, "easiest_direction_less_the_perfect_crystal_eV": {"r²SCAN": 0.19, "PBEsol": 0.63, "RPBE": 0.49}, "with_the_segregation_energy_counted": {"about": "That difference plus the segregation energy is the change in the activation energy of the flux that this defect carries, while it's dilute and in equilibrium with the perfect crystal. A strongly bound one soon fills its sites, and then gains less. Another defect may carry more.", "easiest_direction_less_the_perfect_crystal_eV": {"r²SCAN": -0.69, "PBEsol": -0.67, "RPBE": -0.71}, "agreement": "The methods agree on the sign. In r²SCAN, PBEsol and RPBE that flux has a lower activation energy along the boundary. They span 0.04 eV, or 6% of the largest."}, "log10_rates": {"about": "The common logarithm of (kT/h) exp(−E/kT), per second, with that migration barrier as E. The prefactor is assumed, and entropies and correlation are left out, so it may be off by a few powers of ten. It's for a defect that is already there.", "at_100_C": {"easiest direction": {"r²SCAN": -20.2, "PBEsol": -27.0, "RPBE": -22.0, "spread": 6.8}, "perfect crystal": {"r²SCAN": -17.6, "PBEsol": -18.6, "RPBE": -15.3, "spread": 3.3}}, "at_400_C": {"easiest direction": {"r²SCAN": -5.2, "PBEsol": -8.9, "RPBE": -6.2, "spread": 3.7}, "perfect crystal": {"r²SCAN": -3.8, "PBEsol": -4.3, "RPBE": -2.5, "spread": 1.8}}}}, "structures": {"of": "Ag in place of Ru, with one Ru vacancy, at the boundary, relaxed in r²SCAN", "cell_A": [[8.9491, 0.0, 0.0], [0.0, 9.4332, 0.0], [0.0, 0.0, 25.0331]], "boundary_at_z_A": 12.52, "symbols": "Al Al Al Al Al Al Al Al Al Al Al Al Ru Ru Ru Ru Ru Ru Ru Ru Ru Ru Ru Ru Al Al Al Al Al Al Al Al Al Al Al Al Al Al Al Al Al Al Al Al Al Al Al Al Al Al Al Al Al Al Al Al Al Al Al Al Al Al Al Al Al Al Al Al Al Al Al Al Al Al Al Al Al Al Al Al Al Al Al Al Al Al Al Al Al Al Ru Ru Ru Ru Ru Ru Ru Ru Ru Ru Ru Ru Ru Ru Ru Ru Ru Ru Ru Ru Ru Ru Ru Ru Ru Ru Ru Ru Ru Ru Ru Ru Ru Ru Ru Ru Ru Ru Ru Ru Ru Ru Ru Ru Ru Ru Ru Ru Ru Ru Ru Ru Ru Ru Ru Ru Ru Ru Ru Ru Ru Ru Ru Ru Ag", "lowest_form_A": [[0.0, 4.1, 0.86], [0.0, 0.98, 1.96], [0.0, 8.63, 23.53], [0.0, 1.79, 24.47], [2.98, 4.1, 0.86], [2.98, 0.98, 1.96], [2.98, 8.63, 23.53], [2.98, 1.79, 24.47], [5.97, 4.1, 0.86], [5.97, 0.98, 1.96], [5.97, 8.63, 23.53], [5.97, 1.79, 24.47], [1.49, 8.68, 0.61], [1.49, 5.92, 1.69], [1.49, 3.82, 23.87], [0.0, 6.54, 24.73], [4.47, 8.68, 0.61], [4.47, 5.92, 1.69], [4.47, 3.82, 23.87], [2.98, 6.54, 24.73], [7.46, 8.68, 0.61], [7.46, 5.92, 1.69], [7.46, 3.82, 23.87], [5.97, 6.54, 24.73], [0.0, 7.76, 2.64], [0.0, 4.86, 3.62], [0.0, 2.09, 4.53], [0.0, 8.63, 5.56], [0.01, 5.86, 6.42], [0.01, 3.04, 7.4], [0.01, 0.25, 8.31], [0.02, 6.82, 9.32], [-0.0, 4.06, 10.23], [-0.02, 1.16, 11.18], [-0.0, 7.87, 11.96], [-0.08, 5.19, 13.21], [-0.01, 8.23, 14.52], [0.05, 1.52, 15.0], [0.04, 4.49, 16.11], [0.01, 7.26, 17.05], [0.01, 0.75, 18.07], [0.01, 3.53, 18.88], [0.01, 6.46, 19.91], [0.0, 9.25, 20.82], [0.0, 2.79, 21.81], [0.0, 5.46, 22.53], [2.98, 7.76, 2.64], [2.98, 4.86, 3.62], [2.98, 2.09, 4.53], [2.98, 8.63, 5.56], [2.97, 5.86, 6.42], [2.98, 3.04, 7.4], [2.98, 0.25, 8.31], [2.96, 6.82, 9.32], [2.99, 4.06, 10.23], [3.0, 1.16, 11.19], [2.99, 7.87, 11.96], [3.06, 5.19, 13.21], [3.0, 8.23, 14.52], [2.94, 1.52, 15.0], [2.94, 4.49, 16.11], [2.97, 7.26, 17.05], [2.98, 0.75, 18.08], [2.98, 3.53, 18.88], [2.98, 6.46, 19.91], [2.98, 9.25, 20.81], [2.98, 2.79, 21.81], [2.98, 5.46, 22.53], [5.97, 7.76, 2.64], [5.97, 4.86, 3.62], [5.97, 2.09, 4.53], [5.97, 8.63, 5.56], [5.97, 5.87, 6.42], [5.97, 3.04, 7.4], [5.97, 0.25, 8.3], [5.97, 6.82, 9.3], [5.97, 4.1, 10.14], [5.97, 1.14, 11.16], [5.97, 7.89, 11.95], [5.97, 5.22, 13.16], [5.97, 8.21, 14.52], [5.97, 1.42, 15.09], [5.97, 4.53, 16.22], [5.97, 7.26, 17.07], [5.97, 0.76, 18.07], [5.97, 3.53, 18.87], [5.97, 6.46, 19.91], [5.97, 9.25, 20.81], [5.97, 2.79, 21.81], [5.97, 5.46, 22.53], [1.49, 2.98, 2.56], [1.49, 0.14, 3.7], [1.49, 6.77, 4.52], [1.49, 3.95, 5.5], [1.49, 1.15, 6.43], [1.49, 7.74, 7.42], [1.49, 4.93, 8.36], [1.49, 2.14, 9.32], [1.49, 8.77, 10.2], [1.49, 5.87, 11.36], [1.49, 0.25, 13.14], [1.49, 6.28, 14.94], [1.49, 9.22, 16.2], [1.49, 2.56, 16.98], [1.49, 5.43, 17.98], [1.49, 8.28, 18.95], [1.49, 1.72, 19.93], [1.49, 4.55, 20.76], [1.49, 7.41, 21.88], [1.49, 0.94, 22.69], [4.47, 2.98, 2.56], [4.48, 0.14, 3.69], [4.47, 6.77, 4.52], [4.47, 3.95, 5.5], [4.48, 1.15, 6.43], [4.47, 7.74, 7.42], [4.46, 4.96, 8.3], [4.47, 2.14, 9.3], [4.47, 8.76, 10.18], [4.48, 5.92, 11.23], [4.58, 3.11, 12.05], [4.48, 0.35, 13.16], [4.55, 3.39, 14.38], [4.47, 6.25, 15.04], [4.46, 9.19, 16.22], [4.45, 2.56, 16.97], [4.46, 5.43, 18.01], [4.47, 8.28, 18.95], [4.48, 1.73, 19.92], [4.47, 4.55, 20.76], [4.47, 7.41, 21.88], [4.47, 0.94, 22.7], [7.46, 2.98, 2.56], [7.46, 0.14, 3.69], [7.46, 6.77, 4.52], [7.46, 3.95, 5.5], [7.46, 1.15, 6.43], [7.46, 7.74, 7.42], [7.47, 4.96, 8.3], [7.47, 2.14, 9.3], [7.46, 8.76, 10.18], [7.46, 5.92, 11.23], [7.36, 3.11, 12.05], [7.46, 0.35, 13.16], [7.39, 3.39, 14.37], [7.46, 6.25, 15.04], [7.47, 9.19, 16.22], [7.48, 2.56, 16.97], [7.47, 5.43, 18.01], [7.46, 8.28, 18.95], [7.46, 1.73, 19.92], [7.46, 4.55, 20.76], [7.46, 7.41, 21.88], [7.46, 0.94, 22.7], [1.49, 3.06, 12.52]], "top_of_the_easiest_route_A": [[0.0, 4.1, 0.86], [0.0, 0.98, 1.96], [0.0, 8.63, 23.53], [0.0, 1.79, 24.47], [2.98, 4.1, 0.86], [2.98, 0.98, 1.96], [2.98, 8.63, 23.53], [2.98, 1.79, 24.47], [5.97, 4.1, 0.86], [5.97, 0.98, 1.96], [5.97, 8.63, 23.53], [5.97, 1.79, 24.47], [1.49, 8.68, 0.61], [1.49, 5.92, 1.69], [1.49, 3.82, 23.87], [0.0, 6.54, 24.73], [4.47, 8.68, 0.61], [4.47, 5.92, 1.69], [4.47, 3.82, 23.87], [2.98, 6.54, 24.73], [7.46, 8.68, 0.61], [7.46, 5.92, 1.69], [7.46, 3.82, 23.87], [5.97, 6.54, 24.73], [0.0, 7.76, 2.63], [0.0, 4.82, 3.62], [0.0, 2.04, 4.54], [0.0, 8.58, 5.55], [0.0, 5.82, 6.35], [0.0, 2.92, 7.37], [0.0, 0.14, 8.3], [0.0, 6.66, 9.29], [0.0, 4.03, 9.94], [0.0, 0.81, 11.0], [0.0, 7.73, 11.96], [0.0, 5.36, 13.36], [0.0, 8.35, 14.49], [0.0, 1.54, 14.74], [0.0, 4.8, 16.01], [0.0, 7.4, 17.08], [0.0, 0.59, 18.18], [-0.0, 3.71, 19.09], [0.0, 6.49, 19.94], [0.0, 9.26, 20.84], [0.0, 2.82, 21.84], [0.0, 5.48, 22.55], [2.98, 7.76, 2.63], [2.98, 4.82, 3.62], [2.98, 2.04, 4.54], [2.98, 8.58, 5.54], [2.99, 5.82, 6.35], [2.99, 2.92, 7.39], [2.99, 0.16, 8.31], [3.0, 6.66, 9.3], [2.97, 4.0, 10.0], [2.97, 0.87, 11.03], [2.97, 7.71, 11.99], [2.99, 5.32, 13.39], [3.05, 8.43, 14.52], [2.91, 1.64, 15.12], [2.91, 4.54, 16.17], [2.98, 7.38, 17.08], [2.92, 0.85, 18.07], [2.95, 3.6, 18.87], [3.01, 6.48, 19.9], [2.99, 9.31, 20.82], [2.99, 2.79, 21.8], [3.01, 5.48, 22.55], [5.97, 7.76, 2.63], [5.96, 4.82, 3.62], [5.96, 2.04, 4.54], [5.96, 8.58, 5.54], [5.96, 5.82, 6.35], [5.96, 2.92, 7.39], [5.96, 0.16, 8.31], [5.96, 6.66, 9.3], [5.98, 4.0, 10.0], [5.98, 0.87, 11.03], [5.99, 7.71, 11.99], [5.96, 5.32, 13.38], [5.9, 8.43, 14.52], [6.04, 1.64, 15.12], [6.04, 4.54, 16.17], [5.97, 7.38, 17.08], [6.03, 0.85, 18.07], [6.0, 3.6, 18.88], [5.94, 6.48, 19.9], [5.96, 9.31, 20.82], [5.96, 2.79, 21.8], [5.94, 5.48, 22.55], [1.49, 2.96, 2.54], [1.49, 0.11, 3.69], [1.49, 6.73, 4.48], [1.5, 3.89, 5.48], [1.5, 1.07, 6.43], [1.5, 7.65, 7.4], [1.5, 4.88, 8.21], [1.48, 2.03, 9.33], [1.51, 8.52, 10.16], [1.5, 5.69, 11.32], [1.54, 0.36, 13.06], [1.5, 3.52, 14.28], [1.53, 6.49, 15.07], [1.45, 9.36, 16.2], [1.45, 5.49, 17.99], [1.53, 8.3, 18.99], [1.45, 1.78, 19.9], [1.52, 4.6, 20.81], [1.5, 7.42, 21.88], [1.49, 0.95, 22.69], [4.47, 2.96, 2.54], [4.47, 0.11, 3.68], [4.47, 6.74, 4.48], [4.47, 3.89, 5.48], [4.48, 1.07, 6.44], [4.47, 7.66, 7.41], [4.48, 4.86, 8.23], [4.48, 2.05, 9.41], [4.48, 8.52, 10.2], [4.47, 5.63, 11.36], [3.17, 2.99, 12.22], [4.47, 0.77, 13.15], [4.47, 3.47, 14.38], [4.47, 6.42, 15.1], [4.47, 9.37, 16.26], [4.47, 2.66, 17.02], [4.47, 5.48, 17.98], [4.47, 8.37, 18.95], [4.47, 1.79, 19.88], [4.47, 4.57, 20.76], [4.47, 7.44, 21.87], [4.47, 0.94, 22.7], [7.46, 2.96, 2.54], [7.46, 0.11, 3.69], [7.46, 6.73, 4.48], [7.46, 3.89, 5.48], [7.46, 1.07, 6.43], [7.45, 7.65, 7.4], [7.45, 4.88, 8.21], [7.47, 2.03, 9.33], [7.45, 8.52, 10.16], [7.45, 5.69, 11.32], [5.78, 2.99, 12.22], [7.41, 0.36, 13.06], [7.45, 3.52, 14.29], [7.42, 6.49, 15.07], [7.5, 9.36, 16.2], [8.95, 2.63, 16.95], [7.5, 5.49, 17.99], [7.42, 8.3, 18.99], [7.5, 1.78, 19.9], [7.43, 4.6, 20.81], [7.45, 7.42, 21.88], [7.46, 0.95, 22.69], [-0.01, 2.95, 12.11]]}, "notes_on_the_results": {"doubts": ["For Ag in place of Ru, with one Ru vacancy, at the boundary: its route along [1-30] passes a form with an atom on another element's site, and such routes weren't sought systematically."]}, "run_times": ["search for forms and paths on the learned potential PET-MAD (155 atoms): 6,965 s on 16 vCPUs (AMD EPYC).", "r²SCAN relaxations of forms, paths and saddles in the DFT code, 10 runs (155 atoms): 10 to 218 s each on one H100.", "force constants on the learned potential PET-MAD, from which DFT's optimiser starts, 8 runs (155 atoms): 40 to 477 s each on 8 vCPUs (AMD EPYC, Intel Xeon).", "search for forms and paths on the learned potential PET-MAD, 11 runs (127 to 155 atoms): 2 to 672 s each on 8 vCPUs (AMD EPYC, Intel Xeon).", "r²SCAN single point, with a search for lower electronic states, in the DFT code, 21 runs (127 to 432 atoms): 33 to 208 s each on one H100.", "PBEsol stresses of the perfect crystal, for its lattice, in the DFT code (2 atoms): 5 s on 16 vCPUs (AMD EPYC).", "PBEsol single point, with a search for lower electronic states, in the DFT code, 6 runs (127 to 155 atoms): 20 to 26 s each on one H100.", "RPBE stresses of the perfect crystal, for its lattice, in the DFT code (2 atoms): 5 s on 16 vCPUs (AMD EPYC).", "RPBE single point, with a search for lower electronic states, in the DFT code, 6 runs (127 to 155 atoms): 23 to 31 s each on one H100.", "r²SCAN single point, with a search for lower electronic states, in the DFT code, 2 runs (128 to 156 atoms): 28 to 42 s each on one H200.", "PBEsol single point, with a search for lower electronic states, in the DFT code, 2 runs (128 to 156 atoms): 17 to 23 s each on one H200.", "RPBE single point, with a search for lower electronic states, in the DFT code, 2 runs (128 to 156 atoms): 17 to 27 s each on one H200.", "r²SCAN relaxations of forms, paths and saddles in the DFT code, 9 runs (127 atoms): 195 to 668 s each on 8 vCPUs (AMD EPYC 9755).", "r²SCAN relaxation (127 atoms): 142 s on 8 vCPUs (AMD EPYC 9755).", "r²SCAN relaxation (431 atoms): 25 s on one H100."]}